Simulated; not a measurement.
{"formula": "Cu3InSe4", "space_group": "I-42m", "property": "Bader charges", "method": {"name": "r²SCAN, with Bader's analysis of the density", "program": "our DFT code", "known_error": "In our tests on over 100 crystals, our DFT code's and VASP's mean charges of an element differed by 0.01 e in the median, and by about 0.3 e at most, in perchlorates, where our DFT code's match a calculation with all the electrons."}, "notes": ["A Bader charge is not an oxidation state: in a salt it's usually smaller, and in an alloy it also counts how the atoms share the space.", "Our own script averages the atoms' charges, and gives any maximum of the density on a bond between two like atoms of a non-metal or metalloid to those atoms.", "Electrons between the atoms, as in an electride, count as an atom's unless the density has a maximum there."], "values": {"mean_charges_e": {"Cu": 0.48, "In": 1.1, "Se": -0.64}, "mean_basin_volumes_Å3": {"Cu": 14.7, "In": 20.7, "Se": 28.3}}, "structure": {"cell": {"a": 5.639, "c": 11.193}, "sites": [["Cu", "2a", 0, 0, 0], ["Cu", "4d", 0, 0.5, 0.25], ["In", "2b", 0, 0, 0.5], ["Se", "8i", 0.232, 0.232, 0.1335]], "relaxed_in": "r²SCAN", "starting_structure": "a guess, made by putting other elements into another crystal's structure, and relaxing or resizing it with learned potentials"}, "ground_state": {"method": "r²SCAN", "program": "our DFT code", "energy_above_hull_meV_per_atom": 2, "magnetic_order": "none"}, "notes_on_the_results": {"notes": ["The remaining notes are on the crystal's structure and ground state.", "An estimate puts this formula's other structure higher. It rests on a stored DFT result in our DFT code's r²SCAN+rVV10, shifted by a fit to the scale of our DFT code's r²SCAN. Only the shift depends on a structure that a learned potential relaxed."]}, "run_times": {"this_property": ["Our DFT code, r²SCAN single point with Bader charges (8 atoms, 600 k-points): 48 s on 4 vCPUs (AMD EPYC)."]}}